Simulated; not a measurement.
{"series": "Metals in hydrogenated amorphous silicon carbide (SiC:H) with 42% H", "what_changes": "the metal", "about": "These values are gathered from the members' own records, and the series may have further members that aren't given here. A pair of members is compared in the methods that have both. The methods disagree on it if two put it in opposite orders, each by more than any stated margin, and it's otherwise too close to tell if one is within that margin. Signs are counted likewise. A percentage is null where the mean size is within the margin. Agreement between methods doesn't show that they're right.", "quantities": [{"quantity": "the energy of solution from its own crystal, at the stablest charge with the Fermi level at mid-gap, in eV", "methods_and_checks": ["Plane-wave PAW DFT, at Γ, as means over one to four periodic amorphous cells. The cells were quenched by a learned potential, or built by bond switching with an assumed chemistry and annealed by one, and then relaxed by DFT. r²SCAN found the structures. The other methods are single points at its lowest sites and its one or two highest tops, and may themselves prefer others. DD-PBE0 is PBE0 with 1/ε∞ of exact exchange. The guest is one added atom, and a charge is the whole cell's. No energy of solution was checked against a measurement. Mid-gap is at another absolute energy in each film. A missed site leaves an energy too high, most often for a metal that reacts with the film."], "members": [{"member": "Li", "note": "Its charge is +1. r²SCAN's cells give -0.02, 0.08 and 0.14. Some have doubts on their site or state.", "r²SCAN": 0.06, "r²SCAN+rVV10": 0.0, "PBEsol": 0.01}, {"member": "Be", "note": "Its charge is 0. r²SCAN's cells give 0.95, 0.17 and 0.05. No lower charge than the stablest was tried. Some have doubts on their site or state.", "r²SCAN": 0.39, "r²SCAN+rVV10": 0.35, "PBEsol": 0.52}, {"member": "Na", "note": "Its charge is +1. r²SCAN's cells give -0.01, 0.02 and 0.12.", "r²SCAN": 0.05, "r²SCAN+rVV10": -0.06, "PBEsol": 0.08}, {"member": "Mg", "note": "Its charge is 0. r²SCAN's cells give 1.03, 0.71 and 0.98. No lower charge than the stablest was tried.", "r²SCAN": 0.91, "r²SCAN+rVV10": 0.79, "PBEsol": 1.01}, {"member": "Al", "note": "No lower charge than the stablest was tried.", "r²SCAN": 1.3, "r²SCAN+rVV10": 1.22, "PBEsol": 1.49}, {"member": "K", "note": "Its charge is +1. r²SCAN's cells give -0.48, -0.31 and -0.52. Some have doubts on their site or state.", "r²SCAN+rVV10": -0.62, "PBEsol": -0.33}, {"member": "Ca", "note": "Its charge is 0. r²SCAN's cells give 0.28, -0.15 and -0.41. No lower charge than the stablest was tried. Some have doubts on their site or state.", "r²SCAN": -0.09, "r²SCAN+rVV10": -0.26, "PBEsol": 0.05}, {"member": "Sc", "note": "Its charge is +1. r²SCAN's cells give 0.75, -1.02 and 0.74. Some have doubts on their site or state.", "r²SCAN": 0.16, "r²SCAN+rVV10": 0.0}, {"member": "Ti", "note": "Its charge is 0. r²SCAN's cells give 1.44, 0.42 and 0.49. No lower charge than the stablest was tried.", "r²SCAN": 0.78, "PBEsol": 1.01}, {"member": "V", "note": "No lower charge than the stablest was tried. Some have doubts on their site or state.", "r²SCAN": 1.23, "PBEsol": 2.05}, {"member": "Cr", "note": "Its charge is 0. r²SCAN's cells give 2.24, 0.97 and 1.61. No lower charge than the stablest was tried.", "r²SCAN": 1.61, "r²SCAN+rVV10": 1.56, "PBEsol": 2.26}, {"member": "Mn", "note": "Its charge is 0. r²SCAN's cells give 1.88, 1.23 and 1.80. No lower charge than the stablest was tried. Some have doubts on their site or state.", "r²SCAN": 1.63, "r²SCAN+rVV10": 1.56, "PBEsol": 2.37}, {"member": "Fe", "note": "Its charge is 0. r²SCAN's cells give 1.85, 1.35 and 1.78. Some have doubts on their site or state.", "r²SCAN": 1.66, "r²SCAN+rVV10": 1.63, "PBEsol": 1.55}, {"member": "Co", "note": "Its charge is 0. r²SCAN's cells give 1.38, 0.94 and 1.64. Some have doubts on their site or state.", "r²SCAN": 1.32, "r²SCAN+rVV10": 1.3, "PBEsol": 1.23}, {"member": "Ni", "note": "Its charge is 0. r²SCAN's cells give 0.93, 0.84 and 0.87.", "r²SCAN+rVV10": 0.87, "PBEsol": 0.72}, {"member": "Cu", "note": "Its charge is −1. r²SCAN's cells give 2.09, 1.05 and 1.90. No lower charge than the stablest was tried.", "r²SCAN": 1.68, "PBEsol": 1.71}, {"member": "Zn", "note": "Its charge is 0. r²SCAN's cells give 1.34, 1.11 and 1.30. No lower charge than the stablest was tried.", "r²SCAN": 1.25, "r²SCAN+rVV10": 1.19, "PBEsol": 1.34}, {"member": "Ga", "note": "Its charge is 0. r²SCAN's cells give 2.31, 1.36 and 1.74. No lower charge than the stablest was tried.", "r²SCAN": 1.8, "r²SCAN+rVV10": 1.7, "PBEsol": 1.79}, {"member": "Ge", "note": "Its charge is 0. r²SCAN's cells give 1.46, 0.40 and 1.25. No lower charge than the stablest was tried.", "r²SCAN": 1.04, "r²SCAN+rVV10": 0.92, "PBEsol": 0.92}, {"member": "Rb", "note": "Its charge is +1. r²SCAN's cells give -0.35, -0.22 and -0.64.", "r²SCAN": -0.4, "r²SCAN+rVV10": -0.64, "PBEsol": -0.34}, {"member": "Sr", "note": "Its charge is 0. r²SCAN's cells give -0.56, -0.33 and -0.35. No lower charge than the stablest was tried.", "r²SCAN": -0.41, "r²SCAN+rVV10": -0.63}, {"member": "Y", "note": "Its charge is +1. r²SCAN's cells give 0.55, 0.19 and 0.58.", "r²SCAN+rVV10": 0.26, "PBEsol": 0.48}, {"member": "Zr", "note": "Its charge is 0. r²SCAN's cells give -0.03, 0.42 and 1.10. No lower charge than the stablest was tried.", "r²SCAN+rVV10": 0.41, "PBEsol": 0.77}, {"member": "Nb", "note": "No lower charge than the stablest was tried.", "r²SCAN": 2.33, "r²SCAN+rVV10": 2.23, "PBEsol": 2.33}, {"member": "Mo", "note": "Its charge is 0. r²SCAN's cells give 2.89, 2.69 and 2.18. No lower charge than the stablest was tried.", "r²SCAN": 2.58, "r²SCAN+rVV10": 2.54, "PBEsol": 2.28}, {"member": "Ru", "note": "Its charge is 0. r²SCAN's cells give 1.02, 0.38 and 1.09.", "r²SCAN": 0.83, "PBEsol": 0.85}, {"member": "Rh", "note": "No lower charge than the stablest was tried.", "r²SCAN+rVV10": 0.5, "PBEsol": 0.63}, {"member": "Pd", "note": "Its charge is 0. r²SCAN's cells give 1.10, 0.69 and 1.02. Some have doubts on their site or state.", "r²SCAN": 0.93, "r²SCAN+rVV10": 0.92, "PBEsol": 0.83}, {"member": "Ag", "note": "No lower charge than the stablest was tried.", "r²SCAN": 1.99, "r²SCAN+rVV10": 1.94, "PBEsol": 2.02}, {"member": "Cd", "note": "Its charge is 0. r²SCAN's cells give 1.34, 1.15 and 1.08. No lower charge than the stablest was tried.", "r²SCAN": 1.19, "r²SCAN+rVV10": 1.08, "PBEsol": 1.21}, {"member": "In", "note": "Its charge is 0 in r²SCAN and r²SCAN+rVV10; +1 in PBEsol. r²SCAN's cells give 2.35, 1.74 and 1.99. No lower charge than the stablest was tried.", "r²SCAN": 2.03, "r²SCAN+rVV10": 1.87}, {"member": "Sn", "note": "Its charge is 0. r²SCAN's cells give 1.98, 1.49 and 1.91. No lower charge than the stablest was tried.", "r²SCAN": 1.79, "r²SCAN+rVV10": 1.65, "PBEsol": 1.71}, {"member": "Sb", "note": "Its charge is 0. r²SCAN's cells give 1.82, 1.74 and 1.88.", "r²SCAN+rVV10": 1.63, "PBEsol": 1.78}, {"member": "Cs", "note": "Its charge is +1. r²SCAN's cells give -0.27, -0.01 and -0.74.", "r²SCAN": -0.34, "r²SCAN+rVV10": -0.68, "PBEsol": -0.36}, {"member": "Ba", "note": "Its charge is 0. r²SCAN's cells give -0.28, -0.70 and -0.72. No lower charge than the stablest was tried.", "r²SCAN": -0.56, "r²SCAN+rVV10": -0.83, "PBEsol": -0.35}, {"member": "La", "note": "Its charge is +1. r²SCAN's cells give 0.19, 0.10 and 0.51.", "r²SCAN": 0.27, "r²SCAN+rVV10": 0.07, "PBEsol": 0.5}, {"member": "Hf", "note": "Its charge is 0. r²SCAN's cells give 1.50, 0.43 and 0.17. No lower charge than the stablest was tried. Some have doubts on their site or state.", "r²SCAN+rVV10": 0.61, "PBEsol": 0.96}, {"member": "Ta", "note": "Its charge is 0. r²SCAN's cells give 3.02, 1.75 and 2.67. No lower charge than the stablest was tried.", "r²SCAN": 2.48, "r²SCAN+rVV10": 2.43, "PBEsol": 2.56}, {"member": "W", "note": "Its charge is 0. r²SCAN's cells give 3.41, 2.92 and 3.11. No lower charge than the stablest was tried.", "r²SCAN": 3.14, "r²SCAN+rVV10": 3.12, "PBEsol": 2.91}, {"member": "Re", "note": "Its charge is 0. r²SCAN's cells give 2.60, 1.91 and 2.50. No lower charge than the stablest was tried. Some have doubts on their site or state.", "r²SCAN": 2.34, "r²SCAN+rVV10": 2.33, "PBEsol": 2.43}, {"member": "Os", "note": "Its charge is 0. r²SCAN's cells give 1.89, 0.95 and 1.65.", "r²SCAN": 1.5, "r²SCAN+rVV10": 1.53, "PBEsol": 1.47}, {"member": "Ir", "note": "Its charge is −1. r²SCAN's cells give 1.11, 0.30 and 0.33. No lower charge than the stablest was tried.", "r²SCAN": 0.58, "r²SCAN+rVV10": 0.63, "PBEsol": 0.77}, {"member": "Pt", "note": "Its charge is 0. r²SCAN's cells give 0.58, -0.00 and 0.63. Some have doubts on their site or state.", "r²SCAN": 0.4, "r²SCAN+rVV10": 0.43, "PBEsol": 0.5}, {"member": "Au", "note": "No lower charge than the stablest was tried.", "r²SCAN": 1.56, "r²SCAN+rVV10": 1.54, "PBEsol": 1.58}, {"member": "Tl", "note": "Its charge is +1. r²SCAN's cells give 1.50, 1.80 and 1.46.", "r²SCAN": 1.59, "r²SCAN+rVV10": 1.44, "PBEsol": 1.57}, {"member": "Pb", "note": "Its charge is 0. r²SCAN's cells give 2.09, 1.86 and 2.01. No lower charge than the stablest was tried.", "r²SCAN": 1.99, "r²SCAN+rVV10": 1.83, "PBEsol": 1.96}, {"member": "Bi", "note": "Its charge is 0. r²SCAN's cells give 2.03, 2.15 and 2.05.", "r²SCAN": 2.08, "r²SCAN+rVV10": 1.87, "PBEsol": 2.08}]}, {"quantity": "the energy of solution from the free atom, at the stablest charge with the Fermi level at mid-gap, in eV", "methods_and_checks": ["Plane-wave PAW DFT, at Γ, as means over one to four periodic amorphous cells. The cells were quenched by a learned potential, or built by bond switching with an assumed chemistry and annealed by one, and then relaxed by DFT. r²SCAN found the structures. The other methods are single points at its lowest sites and its one or two highest tops, and may themselves prefer others. DD-PBE0 is PBE0 with 1/ε∞ of exact exchange. The guest is one added atom, and a charge is the whole cell's. No energy of solution was checked against a measurement. Mid-gap is at another absolute energy in each film. A missed site leaves an energy too high, most often for a metal that reacts with the film."], "members": [{"member": "Li", "note": "Its charge is +1. r²SCAN's cells give -1.60, -1.50 and -1.44. Some have doubts on their site or state.", "r²SCAN": -1.51, "HSE06": -1.52, "DD-PBE0": -1.52}, {"member": "Be", "note": "Its charge is 0. r²SCAN's cells give -2.84, -3.63 and -3.75. No lower charge than the stablest was tried. Some have doubts on their site or state.", "r²SCAN": -3.41, "r²SCAN+rVV10": -3.53, "PBEsol": -3.47, "HSE06": -3.24, "DD-PBE0": -3.23}, {"member": "Na", "note": "Its charge is +1. r²SCAN's cells give -1.08, -1.05 and -0.96.", "r²SCAN": -1.03, "r²SCAN+rVV10": -1.19, "PBEsol": -1.07, "HSE06": -0.92, "DD-PBE0": -0.92}, {"member": "Mg", "note": "Its charge is 0. r²SCAN's cells give -0.68, -1.00 and -0.73. No lower charge than the stablest was tried.", "r²SCAN+rVV10": -1.03, "HSE06": -0.41, "DD-PBE0": -0.41}, {"member": "Al", "note": "Its charge is 0. r²SCAN's cells give -1.85, -2.76 and -2.26. No lower charge than the stablest was tried.", "r²SCAN": -2.29, "r²SCAN+rVV10": -2.51, "PBEsol": -2.32, "HSE06": -1.98, "DD-PBE0": -1.98}, {"member": "K", "note": "Some have doubts on their site or state.", "r²SCAN": -1.28, "r²SCAN+rVV10": -1.53, "PBEsol": -1.26, "HSE06": -1.12, "DD-PBE0": -1.12}, {"member": "Ca", "note": "Its charge is 0. r²SCAN's cells give -1.82, -2.25 and -2.52. No lower charge than the stablest was tried. Some have doubts on their site or state.", "r²SCAN": -2.2, "r²SCAN+rVV10": -2.49, "PBEsol": -2.06, "HSE06": -1.57, "DD-PBE0": -1.59}, {"member": "Sc", "note": "Its charge is +1. r²SCAN's cells give -3.26, -5.03 and -3.27. Some have doubts on their site or state.", "r²SCAN": -3.85, "r²SCAN+rVV10": -4.19, "PBEsol": -4.36, "HSE06": -3.33, "DD-PBE0": -3.34}, {"member": "Ti", "note": "Its charge is 0. r²SCAN's cells give -3.21, -4.22 and -4.16. No lower charge than the stablest was tried.", "r²SCAN": -3.86, "r²SCAN+rVV10": -4.17, "PBEsol": -4.81, "HSE06": -3.43, "DD-PBE0": -3.46}, {"member": "V", "note": "Its charge is 0. r²SCAN's cells give -3.32, -3.99 and -2.95. No lower charge than the stablest was tried. Some have doubts on their site or state.", "r²SCAN": -3.42, "r²SCAN+rVV10": -3.71, "HSE06": -2.88, "DD-PBE0": -2.91}, {"member": "Cr", "note": "Its charge is 0. r²SCAN's cells give -1.25, -2.51 and -1.88. No lower charge than the stablest was tried.", "r²SCAN": -1.88, "r²SCAN+rVV10": -2.18, "PBEsol": -2.49, "HSE06": -1.36, "DD-PBE0": -1.39}, {"member": "Mn", "note": "Its charge is 0. r²SCAN's cells give -1.34, -2.00 and -1.42. No lower charge than the stablest was tried. Some have doubts on their site or state.", "r²SCAN": -1.59, "r²SCAN+rVV10": -1.89, "PBEsol": -2.19, "HSE06": -0.85}, {"member": "Fe", "note": "Its charge is 0. r²SCAN's cells give -2.77, -3.27 and -2.85. Some have doubts on their site or state.", "r²SCAN": -2.96, "r²SCAN+rVV10": -3.26, "PBEsol": -4.11, "HSE06": -1.72, "DD-PBE0": -1.79}, {"member": "Co", "note": "Its charge is 0. r²SCAN's cells give -3.24, -3.69 and -2.99. Some have doubts on their site or state.", "r²SCAN": -3.31, "r²SCAN+rVV10": -3.59, "PBEsol": -4.59, "HSE06": -1.99, "DD-PBE0": -2.07}, {"member": "Ni", "note": "Its charge is 0. r²SCAN's cells give -3.66, -3.75 and -3.72.", "r²SCAN": -3.71, "r²SCAN+rVV10": -3.98, "PBEsol": -4.74, "HSE06": -2.57, "DD-PBE0": -2.63}, {"member": "Cu", "note": "Its charge is −1. r²SCAN's cells give -1.80, -2.85 and -2.00. No lower charge than the stablest was tried.", "r²SCAN": -2.22, "r²SCAN+rVV10": -2.46, "PBEsol": -2.36, "HSE06": -1.19, "DD-PBE0": -1.22}, {"member": "Zn", "note": "Its charge is 0. r²SCAN's cells give -0.13, -0.37 and -0.17. No lower charge than the stablest was tried.", "r²SCAN": -0.22, "r²SCAN+rVV10": -0.5, "PBEsol": -0.24}, {"member": "Ga", "note": "Its charge is 0. r²SCAN's cells give -0.53, -1.48 and -1.10. No lower charge than the stablest was tried.", "r²SCAN": -1.04, "PBEsol": -1.28, "HSE06": -0.69, "DD-PBE0": -0.68}, {"member": "Ge", "note": "Its charge is 0. r²SCAN's cells give -2.42, -3.48 and -2.62. No lower charge than the stablest was tried.", "r²SCAN": -2.84, "r²SCAN+rVV10": -3.14, "PBEsol": -3.23, "HSE06": -2.64, "DD-PBE0": -2.65}, {"member": "Rb", "note": "Its charge is +1. r²SCAN's cells give -1.09, -0.96 and -1.38.", "r²SCAN": -1.14, "r²SCAN+rVV10": -1.47, "PBEsol": -1.17, "HSE06": -0.95, "DD-PBE0": -0.96}, {"member": "Sr", "note": "Its charge is 0. r²SCAN's cells give -2.39, -2.16 and -2.18. No lower charge than the stablest was tried.", "r²SCAN": -2.24, "r²SCAN+rVV10": -2.61, "PBEsol": -2.01, "HSE06": -1.56, "DD-PBE0": -1.58}, {"member": "Y", "r²SCAN+rVV10": -4.08, "PBEsol": -4.14, "HSE06": -3.43, "DD-PBE0": -3.44}, {"member": "Zr", "note": "Its charge is 0. r²SCAN's cells give -5.70, -5.25 and -4.57. No lower charge than the stablest was tried.", "r²SCAN": -5.17, "r²SCAN+rVV10": -5.55, "PBEsol": -6.01, "HSE06": -5.03, "DD-PBE0": -5.05}, {"member": "Nb", "note": "No lower charge than the stablest was tried.", "r²SCAN": -4.09, "r²SCAN+rVV10": -4.53, "PBEsol": -5.37, "HSE06": -3.76, "DD-PBE0": -3.78}, {"member": "Mo", "note": "Its charge is 0. r²SCAN's cells give -2.73, -2.93 and -3.44. No lower charge than the stablest was tried.", "r²SCAN": -3.03, "r²SCAN+rVV10": -3.45, "PBEsol": -4.84, "HSE06": -2.7, "DD-PBE0": -2.73}, {"member": "Ru", "note": "Its charge is 0. r²SCAN's cells give -5.26, -5.89 and -5.18.", "r²SCAN": -5.44, "r²SCAN+rVV10": -5.83, "PBEsol": -6.92, "HSE06": -4.67, "DD-PBE0": -4.68}, {"member": "Rh", "note": "No lower charge than the stablest was tried.", "r²SCAN": -4.92, "r²SCAN+rVV10": -5.29, "PBEsol": -6.05, "HSE06": -4.02, "DD-PBE0": -4.04}, {"member": "Pd", "note": "Its charge is 0. r²SCAN's cells give -3.00, -3.41 and -3.08. Some have doubts on their site or state.", "r²SCAN": -3.16, "r²SCAN+rVV10": -3.53, "PBEsol": -3.61, "HSE06": -2.15, "DD-PBE0": -2.15}, {"member": "Ag", "note": "Its charge is −1 in r²SCAN, r²SCAN+rVV10, PBEsol and DD-PBE0; 0 in HSE06. r²SCAN's cells give -0.58, -1.20 and -0.86. No lower charge than the stablest was tried.", "r²SCAN+rVV10": -1.23, "PBEsol": -1.07}, {"member": "Cd", "note": "Its charge is 0. r²SCAN's cells give 0.27, 0.08 and 0.01. No lower charge than the stablest was tried.", "r²SCAN": 0.12, "r²SCAN+rVV10": -0.25, "PBEsol": 0.02, "HSE06": 0.48, "DD-PBE0": 0.47}, {"member": "In", "note": "Its charge is 0 in r²SCAN and r²SCAN+rVV10; +1 in PBEsol, HSE06 and DD-PBE0. r²SCAN's cells give -0.05, -0.66 and -0.40. No lower charge than the stablest was tried.", "r²SCAN": -0.37, "r²SCAN+rVV10": -0.77}, {"member": "Sn", "note": "Its charge is 0. r²SCAN's cells give -1.15, -1.63 and -1.22. No lower charge than the stablest was tried.", "r²SCAN": -1.34, "r²SCAN+rVV10": -1.74, "PBEsol": -1.86, "HSE06": -1.12, "DD-PBE0": -1.12}, {"member": "Sb", "note": "Its charge is 0. r²SCAN's cells give -0.72, -0.80 and -0.66.", "r²SCAN": -0.73, "r²SCAN+rVV10": -1.16, "PBEsol": -1.32, "HSE06": -0.53, "DD-PBE0": -0.55}, {"member": "Cs", "note": "Its charge is +1. r²SCAN's cells give -0.94, -0.68 and -1.41.", "r²SCAN": -1.01, "r²SCAN+rVV10": -1.45, "PBEsol": -1.13, "HSE06": -0.79, "DD-PBE0": -0.81}, {"member": "Ba", "note": "Its charge is 0. r²SCAN's cells give -2.29, -2.71 and -2.73. No lower charge than the stablest was tried.", "r²SCAN": -2.58, "r²SCAN+rVV10": -3.03, "PBEsol": -2.47, "HSE06": -1.91}, {"member": "La", "note": "Its charge is +1. r²SCAN's cells give -3.74, -3.82 and -3.42.", "r²SCAN": -3.66, "r²SCAN+rVV10": -4.15, "PBEsol": -4.25, "HSE06": -3.42, "DD-PBE0": -3.44}, {"member": "Hf", "note": "Its charge is 0. r²SCAN's cells give -4.86, -5.93 and -6.20. No lower charge than the stablest was tried. Some have doubts on their site or state.", "r²SCAN": -5.66, "r²SCAN+rVV10": -6.08, "PBEsol": -6.1, "HSE06": -5.21, "DD-PBE0": -5.23}, {"member": "Ta", "note": "Its charge is 0. r²SCAN's cells give -4.90, -6.17 and -5.25. No lower charge than the stablest was tried.", "r²SCAN": -5.44, "r²SCAN+rVV10": -5.87, "PBEsol": -6.37, "HSE06": -4.96, "DD-PBE0": -4.98}, {"member": "W", "note": "Its charge is 0. r²SCAN's cells give -4.52, -5.01 and -4.82. No lower charge than the stablest was tried.", "r²SCAN": -4.78, "r²SCAN+rVV10": -5.24, "PBEsol": -6.24, "HSE06": -4.36, "DD-PBE0": -4.4}, {"member": "Re", "note": "Its charge is 0. r²SCAN's cells give -4.90, -5.59 and -5.00. No lower charge than the stablest was tried. Some have doubts on their site or state.", "r²SCAN": -5.17, "r²SCAN+rVV10": -5.63, "PBEsol": -6.36, "HSE06": -4.35, "DD-PBE0": -4.38}, {"member": "Os", "note": "Its charge is 0. r²SCAN's cells give -6.20, -7.13 and -6.44.", "r²SCAN": -6.59, "r²SCAN+rVV10": -7.03, "PBEsol": -8.0, "HSE06": -5.99, "DD-PBE0": -6.0}, {"member": "Ir", "note": "Its charge is −1. r²SCAN's cells give -6.00, -6.80 and -6.78. No lower charge than the stablest was tried.", "r²SCAN": -6.53, "r²SCAN+rVV10": -6.95, "PBEsol": -7.6, "HSE06": -5.79, "DD-PBE0": -5.79}, {"member": "Pt", "note": "Its charge is 0. r²SCAN's cells give -5.09, -5.67 and -5.03. Some have doubts on their site or state.", "r²SCAN": -5.26, "r²SCAN+rVV10": -5.68, "PBEsol": -5.92, "HSE06": -4.5, "DD-PBE0": -4.5}, {"member": "Au", "note": "No lower charge than the stablest was tried.", "r²SCAN": -1.87, "r²SCAN+rVV10": -2.28, "PBEsol": -2.15, "HSE06": -1.1, "DD-PBE0": -1.11}, {"member": "Tl", "note": "Its charge is +1. r²SCAN's cells give -0.58, -0.28 and -0.62.", "r²SCAN": -0.5, "r²SCAN+rVV10": -0.91, "PBEsol": -0.82, "HSE06": -0.27, "DD-PBE0": -0.28}, {"member": "Pb", "note": "Its charge is 0. r²SCAN's cells give -0.73, -0.95 and -0.80. No lower charge than the stablest was tried.", "r²SCAN": -0.83, "r²SCAN+rVV10": -1.27, "PBEsol": -1.39, "HSE06": -0.59, "DD-PBE0": -0.59}, {"member": "Bi", "note": "Its charge is 0. r²SCAN's cells give -0.25, -0.13 and -0.23.", "r²SCAN": -0.21, "r²SCAN+rVV10": -0.68, "PBEsol": -0.82, "HSE06": -0.01, "DD-PBE0": -0.03}]}]}